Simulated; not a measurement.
{"series": "Ordered monolayers: R–NH₂ → RNH₂*; bare monoclinic HfO₂(001); 3.79 molecules per nm²", "what_changes": "the tail", "about": "These values are gathered from the members' own records, and the series may have further members that aren't given here. A pair of members is compared in the methods that have both. The methods disagree on it if two put it in opposite orders, each by more than any stated margin, and it's otherwise too close to tell if one is within that margin. Signs are counted likewise. A percentage is null where the mean size is within the margin. Agreement between methods doesn't show that they're right.", "quantities": [{"quantity": "the energy of the equation, per molecule, in eV", "methods_and_checks": ["Plane-wave PAW DFT in VASP 6.6.1, at 0 K with no vibrations. rev-vdW-DF2 relaxed the structures, and r²SCAN+rVV10, optB88-vdW and BEEF-vdW are single points on those. These calculations missed our marks against measured monolayers, as their changes of work function are off by 69 to 87%, mostly too negative, and their energies are unchecked. A second, harder search of 55 random layers found a packing over 0.1 eV lower for 3 of them, by up to 0.3 eV (16%). It moved their changes of work function, which depend strongly on the packing, by about 0.14 eV (12%) on average, and by up to 1.6 eV."], "members": [{"member": "R = butyl", "rev-vdW-DF2": -1.75, "r²SCAN+rVV10": -1.89, "optB88-vdW": -1.98, "BEEF-vdW": -1.34}, {"member": "R = phenyl", "rev-vdW-DF2": -1.6, "r²SCAN+rVV10": -1.74, "optB88-vdW": -1.84, "BEEF-vdW": -1.23}, {"member": "R = octyl", "rev-vdW-DF2": -2.08, "r²SCAN+rVV10": -2.22, "optB88-vdW": -2.45, "BEEF-vdW": -1.63}, {"member": "R = 1H,1H,2H,2H-perfluorodecyl", "rev-vdW-DF2": -2.12, "r²SCAN+rVV10": -2.4, "optB88-vdW": -2.69, "BEEF-vdW": -1.98}, {"member": "R = dodecyl", "rev-vdW-DF2": -2.43, "r²SCAN+rVV10": -2.58, "optB88-vdW": -2.95, "BEEF-vdW": -1.91}], "agreement": {"margin": 0.1, "all methods": {"on_each_member's_sign": {"agree": 5, "disagree": 0}, "on_each_pair's_order": {"agree": 8, "disagree": 0, "too_close_to_tell": 2}}, "r²SCAN+rVV10 against rev-vdW-DF2": {"on_each_member's_sign": {"agree": 5, "disagree": 0}, "on_each_pair's_order": {"agree": 9, "disagree": 0, "too_close_to_tell": 1}, "mean_difference": -0.17, "mean_absolute_difference_as_percent_of_the_mean_size": 8.5, "mean_absolute_difference_in_changes_between_members_as_percent_of_their_mean_size": 14.3}, "optB88-vdW against rev-vdW-DF2": {"on_each_member's_sign": {"agree": 5, "disagree": 0}, "on_each_pair's_order": {"agree": 9, "disagree": 0, "too_close_to_tell": 1}, "mean_difference": -0.386, "mean_absolute_difference_as_percent_of_the_mean_size": 19.3, "mean_absolute_difference_in_changes_between_members_as_percent_of_their_mean_size": 47.3}, "BEEF-vdW against rev-vdW-DF2": {"on_each_member's_sign": {"agree": 5, "disagree": 0}, "on_each_pair's_order": {"agree": 8, "disagree": 0, "too_close_to_tell": 2}, "mean_difference": 0.378, "mean_absolute_difference_as_percent_of_the_mean_size": 18.9, "mean_absolute_difference_in_changes_between_members_as_percent_of_their_mean_size": 41.4}}}, {"quantity": "the change of work function, in eV", "methods_and_checks": ["Plane-wave PAW DFT in VASP 6.6.1, at 0 K with no vibrations. rev-vdW-DF2 relaxed the structures, and r²SCAN+rVV10, optB88-vdW and BEEF-vdW are single points on those. These calculations missed our marks against measured monolayers, as their changes of work function are off by 69 to 87%, mostly too negative, and their energies are unchecked. A second, harder search of 55 random layers found a packing over 0.1 eV lower for 3 of them, by up to 0.3 eV (16%). It moved their changes of work function, which depend strongly on the packing, by about 0.14 eV (12%) on average, and by up to 1.6 eV."], "members": [{"member": "R = butyl", "rev-vdW-DF2": -2.83, "r²SCAN+rVV10": -2.87, "optB88-vdW": -2.84, "BEEF-vdW": -2.84}, {"member": "R = phenyl", "rev-vdW-DF2": -2.12, "r²SCAN+rVV10": -2.16, "optB88-vdW": -2.14, "BEEF-vdW": -2.13}, {"member": "R = octyl", "rev-vdW-DF2": -2.82, "r²SCAN+rVV10": -2.87, "optB88-vdW": -2.83, "BEEF-vdW": -2.83}, {"member": "R = 1H,1H,2H,2H-perfluorodecyl", "rev-vdW-DF2": -1.85, "r²SCAN+rVV10": -1.89, "optB88-vdW": -1.86, "BEEF-vdW": -1.84}, {"member": "R = dodecyl", "rev-vdW-DF2": -2.8, "r²SCAN+rVV10": -2.85, "optB88-vdW": -2.81, "BEEF-vdW": -2.81}], "agreement": {"margin": 0.3, "all methods": {"on_each_member's_sign": {"agree": 5, "disagree": 0}, "on_each_pair's_order": {"agree": 6, "disagree": 0, "too_close_to_tell": 4}}, "r²SCAN+rVV10 against rev-vdW-DF2": {"on_each_member's_sign": {"agree": 5, "disagree": 0}, "on_each_pair's_order": {"agree": 6, "disagree": 0, "too_close_to_tell": 4}, "mean_difference": -0.044, "mean_absolute_difference_as_percent_of_the_mean_size": 1.8, "mean_absolute_difference_in_changes_between_members_as_percent_of_their_mean_size": 1.1}, "optB88-vdW against rev-vdW-DF2": {"on_each_member's_sign": {"agree": 5, "disagree": 0}, "on_each_pair's_order": {"agree": 6, "disagree": 0, "too_close_to_tell": 4}, "mean_difference": -0.012, "mean_absolute_difference_as_percent_of_the_mean_size": 0.5, "mean_absolute_difference_in_changes_between_members_as_percent_of_their_mean_size": 0.8}, "BEEF-vdW against rev-vdW-DF2": {"on_each_member's_sign": {"agree": 5, "disagree": 0}, "on_each_pair's_order": {"agree": 6, "disagree": 0, "too_close_to_tell": 4}, "mean_difference": -0.006, "mean_absolute_difference_as_percent_of_the_mean_size": 0.4, "mean_absolute_difference_in_changes_between_members_as_percent_of_their_mean_size": 1.5}}}]}